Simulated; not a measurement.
{"material": "F-43m GaN(110) on C2/m Ga₂O₃(100)", "family": "junctions of semiconductors and insulators", "design": {"substrate": "Ga2O3", "film": "GaN F-43m", "fit": 1}, "method": "One abrupt interface between two stoichiometric slabs in vacuum, at 0 K, with the film strained to the substrate. Indices are on the axes of each space group's standard setting. Each crystal was relaxed beforehand in r²SCAN+rVV10 in VASP. The learned potential PET-MAD ranked its faces and endings, and with D3 chose the arrangement, and but for magnetic metals and some other magnets set the film's thinning and inner displacements and each slab's far face, which DFT holds as they are. r²SCAN+rVV10 in our DFT code (PAW, 480 eV, dipole correction) relaxed up to 6 Å on each side of the interface, and the same atoms of each slab alone, for up to three pairs of endings. The values are those of the pair with the highest work of separation less the cost of its two cuts, which is the potential's less what the bare slabs gain in DFT. Band edges are those of the unstrained bulk crystals in HSE06, plus any spin–orbit shift from r²SCAN in VASP, lined up by the atoms' potentials in each slab's middle, and followed to the interface along any field there.", "check_against_measurements": {"summary": "The valence offsets were compared with published measurements on 103 pairs, whatever face was measured, and the conduction offsets on 40, many of them derived from measured gaps. They were 0.91 and 0.93 eV off (root mean square). Half of the valence offsets were within 0.38 eV, but 19 missed by over 1 eV, and the worst by 3.9 eV. Sorted afterwards, those with a face that is said to be made neutral by a partly filled plane, or with a warning of a field, did no better than predicting no change, and those with a gap of over 6 eV were about 1.2 eV off. The work and the dipole are unchecked. About a fifth of the library was added after this comparison: most of its magnets, ordered alloys and semimetals, every crystal of over 24 atoms, and those with Pr, Nd or a noble gas.", "properties": {"valence offset": {"bar": "missed, with a mean error in a change of 0.92 eV, against a bar of 0.35 and 1.76 for predicting no change", "least_change_taken_as_resolved": "0.95 eV"}, "conduction offset": {"bar": "missed, with a mean error in a change of 0.70 eV, against a bar of 0.35 and 1.42 for predicting no change", "least_change_taken_as_resolved": "0.95 eV"}}}, "known_limit": "Our DFT code often warns that a k-mesh, which is shifted off Γ, lacks the crystal's symmetry. For 107 bulk crystals with that warning, the HSE06 gaps were within 0.1 eV of VASP's. Its effect on the slabs is untested.", "warnings": ["Nothing tests how far the two crystals would react in time, or whether this interface could be grown. Other faces, endings or oxygen contents can give very different values."], "substrate": {"formula": "Ga2O3", "space_group": "C2/m", "lattice_lengths_A": [12.235, 3.04, 5.807], "face": "(100)", "cells_in_the_ending": 1, "outer_planes_before_relaxing": "GaO₂, Ga at 1.0 Å, O₂ at 2.1 Å", "on_the_relaxed_bare_face": "each element's outermost atom lies at a depth of 0.0 Å for O and 0.3 Å for Ga", "hse06_gap_eV": 4.17, "r2scan_rvv10_gap_without_spin_orbit_coupling_eV": 2.97, "spin_orbit_coupling_included": true, "bare_ionisation_energy_eV": 8.14, "bare_electron_affinity_eV": 3.97}, "film": {"formula": "GaN", "space_group": "F-43m", "lattice_lengths_A": [4.497, 4.497, 4.497], "face": "(110)", "cells_in_the_ending": 1, "outer_planes_before_relaxing": "GaN, GaN at 1.6 Å", "on_the_relaxed_bare_face": "each element's outermost atom lies at a depth of 0.0 Å for N and 0.2 Å for Ga", "note": "The lattice lengths are the unstrained crystal's, and the bare levels the strained film's.", "hse06_gap_eV": 3.0, "r2scan_rvv10_gap_without_spin_orbit_coupling_eV": 2.14, "spin_orbit_coupling_included": true, "bare_ionisation_energy_eV": 6.62, "bare_electron_affinity_eV": 3.62}, "fit": "4 cells of GaN(110) on 3 of Ga₂O₃(100), with [1-10] along [010], in 53.0 Å² and 216 atoms; the film is strained by −3.1% and −4.4% in the plane and +2.2% along its normal", "values": {"valence_offset_eV": 2.22, "conduction_offset_eV": 1.06, "work_of_separation_J_per_m2": 1.52, "shortest_distance_across_A": 1.98, "interface_dipole_eV": 0.71, "alignment": "staggered (type II), with the lower conduction edge in Ga₂O₃ and the higher valence edge in GaN"}, "standard_errors": {}, "definitions": {"valence_offset_eV": "The film's valence edge less the substrate's.", "conduction_offset_eV": "The film's conduction edge less the substrate's.", "work_of_separation_J_per_m2": "The energy to part the interface into two relaxed slabs, with the film still strained.", "shortest_distance_across_A": "The shortest distance between an atom of the substrate and one of the film.", "interface_dipole_eV": "How far joining raises the film's levels against the substrate's, from where a common vacuum level puts them."}, "search": ["the learned potential PET-MAD, with D3's dispersion, relaxed 32 placings, and has a work of separation of 1.46 J/m² for this one", "Ga₂O₃ ends, before relaxing and in one cell of its face, in GaO₂, Ga at 1.0 Å, O₂ at 2.1 Å", "GaN ends, before relaxing and in one cell of its face, in GaN, GaN at 1.6 Å"], "other_endings": [], "bonding": "shortest distance across 1.98 Å (Ga–O, the film's atom first); contacts within 1.17 times their covalent radii and 0.7 Å of both atoms' shortest: Ga–O 7.6 per nm² at 1.98–2.19 Å, N–Ga 3.8 per nm² at 1.98–2.00 Å", "structure": {"cell_A": [[3.04, 0.0, 0.0], [0.0, 17.421, 0.0], [0.0, 0.0, 56.0]], "symbols": "O O Ga Ga O O Ga Ga O O O O Ga Ga O O Ga Ga O O O O Ga Ga O O Ga Ga O O O O Ga Ga O O Ga Ga O O O O Ga Ga O O Ga Ga O O O O Ga Ga O O Ga Ga O O O O Ga Ga O O Ga Ga O O O O Ga Ga O O Ga Ga O O O O Ga Ga O O Ga Ga O O O O Ga Ga O O Ga Ga O O O O Ga Ga O O Ga Ga O O O O Ga Ga O O Ga Ga O O Ga N Ga N Ga N Ga N Ga N Ga N Ga N Ga N Ga N Ga N Ga N Ga N Ga N Ga N Ga N Ga N Ga N Ga N Ga N Ga N Ga N Ga N Ga N Ga N Ga N Ga N Ga N Ga N Ga N Ga N Ga N Ga N Ga N Ga N Ga N Ga N Ga N Ga N Ga N Ga N Ga N Ga N Ga N Ga N Ga N Ga N Ga N Ga N", "substrate_atoms": 120, "positions_from_the_learned_potential_A": [[1.52, 1.22, 7.14], [1.52, 4.52, 7.16], [3.04, 5.78, 7.42], [1.52, 2.87, 8.02], [3.04, 2.85, 9.08], [3.04, 17.41, 9.31], [1.52, 5.77, 10.32], [3.04, 2.96, 11.03], [1.52, 4.15, 11.16], [1.52, 1.57, 11.23], [0.0, 2.75, 13.05], [3.04, 0.14, 13.14], [1.52, 1.35, 13.22], [0.0, 4.34, 14.03], [1.52, 4.3, 15.07], [1.52, 1.48, 15.15], [0.0, 1.44, 16.19], [1.52, 4.43, 17.0], [0.0, 5.64, 17.08], [0.0, 3.03, 17.17], [1.52, 4.21, 18.99], [1.52, 1.6, 19.08], [0.0, 2.81, 19.16], [1.52, 5.8, 19.97], [0.0, 5.76, 21.01], [0.0, 2.94, 21.09], [1.52, 2.9, 22.13], [3.04, 0.08, 22.94], [1.52, 1.29, 23.02], [1.52, 4.49, 23.11], [0.0, 5.69, 24.94], [3.04, 3.04, 25.04], [1.52, 4.25, 25.03], [0.0, 1.46, 25.97], [1.52, 1.42, 27.0], [1.52, 4.5, 26.9], [0.0, 4.4, 27.86], [1.52, 1.73, 28.93], [0.0, 2.89, 28.82], [3.04, 0.22, 29.19], [1.52, 7.03, 7.14], [1.52, 10.33, 7.16], [3.04, 11.58, 7.42], [1.52, 8.67, 8.02], [3.04, 8.66, 9.08], [3.04, 5.8, 9.31], [1.52, 11.58, 10.32], [3.04, 8.76, 11.03], [1.52, 9.96, 11.16], [1.52, 7.38, 11.23], [0.0, 8.56, 13.05], [3.04, 5.95, 13.14], [1.52, 7.16, 13.22], [0.0, 10.15, 14.03], [1.52, 10.11, 15.07], [1.52, 7.29, 15.15], [0.0, 7.25, 16.19], [1.52, 10.24, 17.0], [0.0, 11.45, 17.08], [0.0, 8.84, 17.17], [1.52, 10.01, 18.99], [1.52, 7.41, 19.08], [0.0, 8.62, 19.16], [1.52, 11.61, 19.97], [0.0, 11.56, 21.01], [0.0, 8.75, 21.09], [1.52, 8.71, 22.13], [3.04, 5.89, 22.94], [1.52, 7.1, 23.02], [1.52, 10.3, 23.11], [3.04, 11.43, 24.92], [3.04, 8.8, 25.03], [1.52, 10.01, 25.06], [0.0, 7.23, 25.99], [1.52, 7.27, 27.1], [1.52, 10.04, 27.0], [3.04, 10.06, 28.0], [1.52, 7.25, 29.07], [3.04, 8.63, 29.24], [3.04, 5.85, 29.0], [1.52, 12.83, 7.14], [1.52, 16.14, 7.16], [3.04, 17.39, 7.42], [1.52, 14.48, 8.02], [3.04, 14.47, 9.08], [3.04, 11.61, 9.31], [1.52, 17.38, 10.32], [3.04, 14.57, 11.03], [1.52, 15.77, 11.16], [1.52, 13.19, 11.23], [0.0, 14.36, 13.05], [3.04, 11.75, 13.14], [1.52, 12.97, 13.22], [0.0, 15.96, 14.03], [1.52, 15.91, 15.07], [1.52, 13.1, 15.15], [0.0, 13.06, 16.19], [1.52, 16.04, 17.0], [0.0, 17.26, 17.08], [0.0, 14.65, 17.17], [1.52, 15.82, 18.99], [1.52, 13.21, 19.08], [0.0, 14.42, 19.16], [1.52, 17.41, 19.97], [0.0, 17.37, 21.01], [0.0, 14.56, 21.09], [1.52, 14.51, 22.13], [3.04, 11.7, 22.94], [1.52, 12.91, 23.02], [1.52, 16.11, 23.11], [3.04, 17.29, 25.0], [3.04, 14.74, 25.01], [1.52, 15.92, 25.17], [0.0, 13.08, 25.75], [1.52, 13.09, 26.76], [1.52, 15.96, 27.23], [3.04, 15.99, 28.3], [1.52, 12.87, 28.61], [3.04, 14.16, 29.05], [0.0, 11.75, 28.68], [1.52, 3.41, 48.61], [0.0, 4.37, 48.86], [3.04, 1.03, 47.21], [1.52, 2.16, 47.17], [1.52, 3.21, 45.53], [3.04, 4.35, 45.56], [0.0, 1.03, 43.93], [1.52, 2.17, 43.93], [1.52, 3.2, 42.31], [3.04, 4.34, 42.31], [0.0, 1.03, 40.68], [1.52, 2.17, 40.68], [1.52, 3.2, 39.06], [3.04, 4.34, 39.06], [0.0, 1.03, 37.43], [1.52, 2.17, 37.43], [1.52, 3.22, 35.8], [3.04, 4.35, 35.79], [0.0, 1.09, 34.25], [1.52, 2.23, 34.15], [1.52, 3.1, 32.37], [0.0, 4.28, 32.41], [0.0, 0.71, 31.1], [1.52, 1.81, 30.95], [1.52, 7.76, 48.61], [0.0, 8.73, 48.86], [3.04, 5.39, 47.21], [1.52, 6.52, 47.17], [1.52, 7.57, 45.53], [3.04, 8.71, 45.56], [0.0, 5.38, 43.93], [1.52, 6.52, 43.93], [1.52, 7.56, 42.31], [3.04, 8.7, 42.31], [0.0, 5.38, 40.68], [1.52, 6.52, 40.68], [1.52, 7.56, 39.06], [3.04, 8.7, 39.06], [0.0, 5.38, 37.43], [1.52, 6.52, 37.43], [1.52, 7.54, 35.79], [3.04, 8.7, 35.8], [0.0, 5.32, 34.12], [1.52, 6.47, 34.16], [1.52, 7.63, 32.62], [3.04, 8.73, 32.62], [0.0, 5.57, 31.0], [1.52, 6.66, 30.99], [1.52, 12.12, 48.61], [0.0, 13.08, 48.86], [3.04, 9.74, 47.21], [1.52, 10.87, 47.17], [1.52, 11.92, 45.53], [3.04, 13.06, 45.56], [0.0, 9.74, 43.93], [1.52, 10.88, 43.93], [1.52, 11.91, 42.31], [3.04, 13.05, 42.31], [0.0, 9.74, 40.68], [1.52, 10.88, 40.68], [1.52, 11.91, 39.06], [3.04, 13.05, 39.06], [0.0, 9.74, 37.43], [1.52, 10.88, 37.43], [1.52, 11.91, 35.81], [3.04, 13.03, 35.84], [0.0, 9.81, 34.2], [1.52, 10.94, 34.17], [1.52, 11.96, 32.46], [0.0, 13.12, 32.5], [0.0, 9.84, 31.03], [1.52, 10.86, 30.93], [1.52, 16.47, 48.61], [0.0, 0.02, 48.86], [3.04, 14.1, 47.21], [1.52, 15.23, 47.17], [1.52, 16.28, 45.53], [3.04, 17.42, 45.56], [0.0, 14.09, 43.93], [1.52, 15.23, 43.93], [1.52, 16.27, 42.31], [3.04, 17.41, 42.31], [0.0, 14.09, 40.68], [1.52, 15.23, 40.68], [1.52, 16.27, 39.06], [3.04, 17.41, 39.06], [0.0, 14.09, 37.43], [1.52, 15.23, 37.43], [1.52, 16.28, 35.83], [3.04, 17.42, 35.83], [0.0, 14.04, 34.21], [1.52, 15.15, 34.31], [1.52, 16.24, 32.75], [3.04, 17.33, 32.8], [3.04, 14.43, 31.05], [1.52, 15.48, 31.04]], "relaxed_positions_A": [[1.52, 1.22, 7.14], [1.52, 4.52, 7.16], [3.04, 5.78, 7.42], [1.52, 2.87, 8.02], [3.04, 2.85, 9.08], [3.04, 17.41, 9.31], [1.52, 5.77, 10.32], [3.04, 2.96, 11.03], [1.52, 4.15, 11.16], [1.52, 1.57, 11.23], [0.0, 2.75, 13.05], [3.04, 0.14, 13.14], [1.52, 1.35, 13.22], [0.0, 4.34, 14.03], [1.52, 4.3, 15.07], [1.52, 1.48, 15.15], [0.0, 1.44, 16.19], [1.52, 4.43, 17.0], [0.0, 5.64, 17.08], [0.0, 3.03, 17.17], [1.52, 4.21, 18.99], [1.52, 1.6, 19.08], [0.0, 2.81, 19.16], [1.52, 5.8, 19.97], [0.0, 5.76, 21.01], [0.0, 2.94, 21.09], [1.52, 2.9, 22.13], [3.04, 0.08, 22.94], [1.52, 1.29, 23.02], [1.52, 4.49, 23.11], [-0.0, 5.69, 24.93], [3.04, 3.04, 25.02], [1.52, 4.24, 25.03], [-0.0, 1.46, 25.97], [1.52, 1.42, 26.99], [1.52, 4.5, 26.89], [-0.0, 4.41, 27.86], [1.52, 1.73, 28.94], [-0.0, 2.89, 28.79], [3.04, 0.23, 29.18], [1.52, 7.03, 7.14], [1.52, 10.33, 7.16], [3.04, 11.58, 7.42], [1.52, 8.67, 8.02], [3.04, 8.66, 9.08], [3.04, 5.8, 9.31], [1.52, 11.58, 10.32], [3.04, 8.76, 11.03], [1.52, 9.96, 11.16], [1.52, 7.38, 11.23], [0.0, 8.56, 13.05], [3.04, 5.95, 13.14], [1.52, 7.16, 13.22], [0.0, 10.15, 14.03], [1.52, 10.11, 15.07], [1.52, 7.29, 15.15], [0.0, 7.25, 16.19], [1.52, 10.24, 17.0], [0.0, 11.45, 17.08], [0.0, 8.84, 17.17], [1.52, 10.01, 18.99], [1.52, 7.41, 19.08], [0.0, 8.62, 19.16], [1.52, 11.61, 19.97], [0.0, 11.56, 21.01], [0.0, 8.75, 21.09], [1.52, 8.71, 22.13], [3.04, 5.89, 22.94], [1.52, 7.1, 23.02], [1.52, 10.3, 23.11], [3.04, 11.43, 24.91], [3.04, 8.8, 25.01], [1.52, 10.01, 25.05], [-0.0, 7.23, 25.99], [1.52, 7.27, 27.09], [1.52, 10.03, 26.97], [3.04, 10.04, 27.97], [1.52, 7.26, 29.08], [3.04, 8.64, 29.23], [3.04, 5.86, 29.0], [1.52, 12.83, 7.14], [1.52, 16.14, 7.16], [3.04, 17.39, 7.42], [1.52, 14.48, 8.02], [3.04, 14.47, 9.08], [3.04, 11.61, 9.31], [1.52, 17.38, 10.32], [3.04, 14.57, 11.03], [1.52, 15.77, 11.16], [1.52, 13.19, 11.23], [0.0, 14.36, 13.05], [3.04, 11.75, 13.14], [1.52, 12.97, 13.22], [0.0, 15.96, 14.03], [1.52, 15.91, 15.07], [1.52, 13.1, 15.15], [0.0, 13.06, 16.19], [1.52, 16.04, 17.0], [0.0, 17.26, 17.08], [0.0, 14.65, 17.17], [1.52, 15.82, 18.99], [1.52, 13.21, 19.08], [0.0, 14.42, 19.16], [1.52, 17.41, 19.97], [0.0, 17.37, 21.01], [0.0, 14.56, 21.09], [1.52, 14.51, 22.13], [3.04, 11.7, 22.94], [1.52, 12.91, 23.02], [1.52, 16.11, 23.11], [3.04, 17.29, 24.99], [3.04, 14.74, 25.03], [1.52, 15.92, 25.2], [-0.0, 13.07, 25.78], [1.52, 13.08, 26.78], [1.52, 15.95, 27.24], [3.04, 15.97, 28.32], [1.52, 12.83, 28.64], [3.04, 14.14, 29.06], [-0.0, 11.72, 28.64], [1.52, 3.43, 48.62], [0.0, 4.4, 48.87], [3.04, 1.06, 47.22], [1.52, 2.18, 47.18], [1.52, 3.23, 45.54], [3.04, 4.37, 45.57], [0.0, 1.05, 43.94], [1.52, 2.19, 43.94], [1.52, 3.23, 42.31], [3.04, 4.36, 42.31], [0.0, 1.05, 40.69], [1.52, 2.19, 40.69], [1.52, 3.23, 39.06], [3.04, 4.36, 39.06], [0.0, 1.05, 37.44], [1.52, 2.19, 37.44], [1.52, 3.24, 35.8], [3.04, 4.38, 35.79], [-0.0, 1.11, 34.25], [1.52, 2.25, 34.14], [1.52, 3.11, 32.37], [-0.0, 4.3, 32.39], [-0.0, 0.71, 31.1], [1.52, 1.82, 30.93], [1.52, 7.78, 48.62], [0.0, 8.75, 48.87], [3.04, 5.41, 47.22], [1.52, 6.54, 47.18], [1.52, 7.59, 45.54], [3.04, 8.73, 45.57], [0.0, 5.4, 43.94], [1.52, 6.54, 43.94], [1.52, 7.58, 42.31], [3.04, 8.72, 42.31], [0.0, 5.4, 40.69], [1.52, 6.54, 40.69], [1.52, 7.58, 39.06], [3.04, 8.72, 39.06], [0.0, 5.4, 37.44], [1.52, 6.54, 37.44], [1.52, 7.56, 35.79], [3.04, 8.72, 35.79], [-0.0, 5.34, 34.12], [1.52, 6.5, 34.15], [1.52, 7.67, 32.62], [3.04, 8.77, 32.6], [-0.0, 5.6, 31.01], [1.52, 6.69, 30.98], [1.52, 12.14, 48.62], [0.0, 13.11, 48.87], [3.04, 9.77, 47.22], [1.52, 10.89, 47.18], [1.52, 11.94, 45.54], [3.04, 13.08, 45.57], [0.0, 9.76, 43.94], [1.52, 10.9, 43.94], [1.52, 11.94, 42.31], [3.04, 13.08, 42.31], [0.0, 9.76, 40.69], [1.52, 10.9, 40.69], [1.52, 11.94, 39.06], [3.04, 13.08, 39.06], [0.0, 9.76, 37.44], [1.52, 10.9, 37.44], [1.52, 11.93, 35.83], [3.04, 13.05, 35.85], [0.0, 9.83, 34.2], [1.52, 10.97, 34.17], [1.52, 11.99, 32.47], [-0.0, 13.15, 32.5], [0.0, 9.9, 31.02], [1.52, 10.93, 30.9], [1.52, 16.49, 48.62], [0.0, 0.04, 48.87], [3.04, 14.12, 47.22], [1.52, 15.25, 47.18], [1.52, 16.3, 45.54], [3.04, 17.44, 45.57], [0.0, 14.11, 43.94], [1.52, 15.25, 43.94], [1.52, 16.29, 42.31], [3.04, 17.43, 42.31], [0.0, 14.11, 40.69], [1.52, 15.25, 40.69], [1.52, 16.29, 39.06], [3.04, 17.43, 39.06], [0.0, 14.11, 37.44], [1.52, 15.25, 37.44], [1.52, 16.3, 35.84], [3.04, 17.45, 35.84], [-0.0, 14.05, 34.22], [1.52, 15.17, 34.31], [1.52, 16.25, 32.75], [3.04, 17.35, 32.79], [3.04, 14.46, 31.05], [1.52, 15.52, 31.01]], "largest_force_eV_per_A": 0.06}, "run_times": ["structure search with the learned potential PET-MAD and D3 (216 atoms): 435 s on 16 vCPUs (AMD EPYC).", "r²SCAN+rVV10 potentials and edges of a bulk crystal in our DFT code, 2 runs (2 to 10 atoms): 6 s each on 16 vCPUs (AMD EPYC).", "HSE06 band edges of a bulk crystal in our DFT code, 2 runs (2 to 10 atoms): 4 to 10 s each on 16 vCPUs (AMD EPYC).", "r²SCAN+rVV10 relaxation of a slab in our DFT code, 3 runs (96 to 216 atoms): 85 to 1,232 s each on 16 vCPUs (AMD EPYC).", "r²SCAN+rVV10 single point of a slab in our DFT code (216 atoms): 195 s on 60 vCPUs (AMD EPYC).", "r²SCAN+rVV10 single point of a slab in our DFT code, 2 runs (96 to 120 atoms): 90 to 103 s each on 16 vCPUs (AMD EPYC)."]}